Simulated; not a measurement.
{"series": "Selective deposition: Ru(EtCp)₂ [bis(ethylcyclopentadienyl)ruthenium] on a layer of each inhibitor on W(110), with half a layer of O in threefold hollows (2×1)", "what_changes": "the inhibitor", "about": "These values are gathered from the members' own records, and the series may have further members that aren't given here. A pair of members is compared in the methods that have both. The methods disagree on it if two put it in opposite orders, each by more than any stated margin, and it's otherwise too close to tell if one is within that margin. Signs are counted likewise. A percentage is null where the mean size is within the margin. Agreement between methods doesn't show that they're right.", "quantities": [{"quantity": "the whole precursor's adsorption energy on the full layer, in eV", "methods_and_checks": ["Plane-wave PAW DFT on slabs in the DFT code. Learned potentials proposed the structures, r²SCAN+rVV10 converged them, and any other method is a single point on those. Energies have no zero-point terms. Each member has the fastest of its searched reactions, by transition-state theory at 250 °C and 10 Pa, so the sort can change along the series. A product can fall back until its by-product leaves, or until a further step uses it up, which is assumed to take a second. An H atom that splits off an arriving molecule on a metal is assumed not to return. The layer is one packing in a small periodic cell, on an ideal slab, and a missing molecule repeats in every cell. A real layer has a range of gaps, and boundaries and dirt, and can spread aside to make room. A co-reactant can also change it, as by hydrolysing a silane's remaining ligands. So these numbers don't say whether a real film grows. No barrier in a layer has been checked against a measurement. Forty cases on layers were searched again, from another seed and with twice the effort. In r²SCAN+rVV10, 76 bound states moved by 0.06 eV on average (5% of the binding), and three were lower by 0.2 to 0.9 eV. 126 reactions' tops moved by 0.15 eV (13% of their mean distance from the gas's level): 12 were lower by 0.2 to 1.3 eV, and 14 higher by 0.2 to 1.0. So the fastest rate at 250 °C moved over a hundredfold on 17 of 75 faces. Both searches share their potentials and their rules for sites, and can miss the same path. These are calculated steps on ideal slabs, and no forecast of whether or where a film grows, even where the methods agree. A rule that we built on such steps called 22 of 50 published cases of selective deposition rightly (44%), where always saying “no selectivity” gets 25."], "members": [{"member": "SiMe₃(NMe₂) [(dimethylamino)trimethylsilane]", "r²SCAN+rVV10": -1.09, "rev-vdW-DF2": -0.94, "optB88-vdW": -1.3}, {"member": "aniline", "r²SCAN+rVV10": -0.57, "rev-vdW-DF2": -0.45, "optB88-vdW": -0.66}]}, {"quantity": "the energy of the fastest reaction's top on the full layer, from the reactants, in eV"}, {"quantity": "the whole precursor's adsorption energy on the layer with one molecule missing, in eV", "methods_and_checks": ["Plane-wave PAW DFT on slabs in the DFT code. Learned potentials proposed the structures, r²SCAN+rVV10 converged them, and any other method is a single point on those. Energies have no zero-point terms. Each member has the fastest of its searched reactions, by transition-state theory at 250 °C and 10 Pa, so the sort can change along the series. A product can fall back until its by-product leaves, or until a further step uses it up, which is assumed to take a second. An H atom that splits off an arriving molecule on a metal is assumed not to return. The layer is one packing in a small periodic cell, on an ideal slab, and a missing molecule repeats in every cell. A real layer has a range of gaps, and boundaries and dirt, and can spread aside to make room. A co-reactant can also change it, as by hydrolysing a silane's remaining ligands. So these numbers don't say whether a real film grows. No barrier in a layer has been checked against a measurement. Forty cases on layers were searched again, from another seed and with twice the effort. In r²SCAN+rVV10, 76 bound states moved by 0.06 eV on average (5% of the binding), and three were lower by 0.2 to 0.9 eV. 126 reactions' tops moved by 0.15 eV (13% of their mean distance from the gas's level): 12 were lower by 0.2 to 1.3 eV, and 14 higher by 0.2 to 1.0. So the fastest rate at 250 °C moved over a hundredfold on 17 of 75 faces. Both searches share their potentials and their rules for sites, and can miss the same path. These are calculated steps on ideal slabs, and no forecast of whether or where a film grows, even where the methods agree. A rule that we built on such steps called 22 of 50 published cases of selective deposition rightly (44%), where always saying “no selectivity” gets 25."], "members": [{"member": "SiMe₃(NMe₂) [(dimethylamino)trimethylsilane]", "r²SCAN+rVV10": -1.16, "rev-vdW-DF2": -1.01, "optB88-vdW": -1.33}, {"member": "aniline", "r²SCAN+rVV10": -1.2, "rev-vdW-DF2": -0.98, "optB88-vdW": -1.38}]}, {"quantity": "the energy of the fastest reaction's top on the layer with one molecule missing, from the reactants, in eV"}]}